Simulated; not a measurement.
{"material": "Cmcm Y₃Ge₄(001) on P-3m1 MgO₂H₂(0001)", "family": "metals on semiconductors and insulators", "design": {"substrate": "MgO2H2", "film": "Y3Ge4", "fit": 1}, "method": "One abrupt interface between two stoichiometric slabs in vacuum, at 0 K, with the film strained to the substrate. Indices are on the axes of each space group's standard setting. Each crystal was relaxed beforehand in r²SCAN+rVV10 in VASP. The learned potential PET-MAD ranked its faces and endings, and with D3 chose the arrangement, and but for magnetic metals and some other magnets set the film's thinning and inner displacements and each slab's far face, which DFT holds as they are. r²SCAN+rVV10 in our DFT code (PAW, 480 eV, dipole correction) relaxed up to 6 Å on each side of the interface, and the same atoms of each slab alone, for up to three pairs of endings. The values are those of the pair with the highest work of separation less the cost of its two cuts, which is the potential's less what the bare slabs gain in DFT. Band edges are those of the unstrained bulk crystals in HSE06, plus any spin–orbit shift from r²SCAN in VASP, lined up by the atoms' potentials in each slab's middle, and followed to the interface along any field there.", "check_against_measurements": {"summary": "The barriers were compared with published measurements on 249 pairs, whatever face was measured and with a pair's two barriers related by its measured gap, and were 0.45 eV off for electrons and 0.53 for holes (root mean square), with the largest misses on wide gaps. Their differences between two substrates under one metal beat predicting none, though for electrons only narrowly without the gaps of over 5 eV, but those between two metals on one substrate didn't: they were 0.44 eV off against 0.38, though 70% of those measured at 0.2 eV or more had the right sign. The works were compared with those of 62 pairs, mostly from liquid drops on ceramics or glass and then raised by 28% (the median by which the solid metals' calculated surface energies exceed their liquids' measured surface tensions), and were 0.76 J/m² too high on average, most of all on nitrides, SiC and diamond, and their differences were worse than predicting none (1.04 against 0.54 J/m²). The dipole is unchecked. Where two metals' barriers were calculated to differ by 0.65 eV or more, the measured difference was typically a third of that, so a ranking of metals is the calculation's, and may not hold in real contacts. The 25 electron barriers that were calculated at 0.6 eV or less, with 1.5 eV or more for holes, were 0.5 eV too low on average. About a fifth of the library was added after this comparison: most of its magnets, ordered alloys and semimetals, every crystal of over 24 atoms, and those with Pr, Nd or a noble gas. Eleven electron barriers with those metals, seven of them Cr's, were then 0.77 eV off, or 0.43 without Cr on BN, which was 2.2 eV too low. Three more were stopped unfinished.", "properties": {"electron barrier": {"bar": "missed, with an error in a change of substrate of 0.63 eV, against a bar of 0.40 and 1.31 for predicting no change", "least_change_taken_as_resolved": "0.65 eV"}, "hole barrier": {"bar": "missed, with an error in a change of substrate of 0.80 eV, against a bar of 0.40 and 1.71 for predicting no change", "least_change_taken_as_resolved": "0.8 eV"}}, "failed": {"a barrier's change between two metals on one substrate": "an error of 0.44 eV, against a bar of 0.40 and 0.38 for predicting no change", "work of separation": "an error in a change of 1.04 J/m², against a bar of 0.45 and 0.54 for predicting no change"}}, "known_limit": "Against measurements of liquid metals on crystals with a gap, this method's works of separation did worse than predicting no change. They are those of ideal, clean faces, and can be many times the measured ones, above all on diamond, SiC and nitrides.", "warnings": ["Nothing tests how far the two crystals would react in time, or whether this interface could be grown. Other faces, endings or oxygen contents can give very different values."], "caution": "Some of these results are doubtful; see the notes after them.", "substrate": {"formula": "MgO2H2", "space_group": "P-3m1", "lattice_lengths_A": [3.12, 3.12, 4.574], "face": "(0001)", "cells_in_the_ending": 1, "outer_planes_before_relaxing": "H, O at 1.0 Å, Mg at 2.0 Å", "on_the_relaxed_bare_face": "each element's outermost atom lies at a depth of 0.0 Å for H, 1.0 Å for O and 2.0 Å for Mg", "hse06_gap_eV": 6.54, "r2scan_rvv10_gap_without_spin_orbit_coupling_eV": 5.34, "spin_orbit_coupling_included": false, "bare_ionisation_energy_eV": 5.52, "bare_electron_affinity_eV": -1.03}, "film": {"formula": "Y3Ge4", "space_group": "Cmcm", "lattice_lengths_A": [4.066, 10.633, 14.208], "face": "(001)", "cells_in_the_ending": 1, "outer_planes_before_relaxing": "YGe, YGe at 2.2 Å", "on_the_relaxed_bare_face": "each element's outermost atom lies at a depth of 0.0 Å for Ge and 0.0 Å for Y", "note": "The lattice lengths are the unstrained crystal's, and the bare levels the strained film's.", "bare_work_function_eV": 3.09}, "fit": "3 cells of Y₃Ge₄(001) on 8 of MgO₂H₂(0001), with [3-10] along [5-4-10], in 67.4 Å² and 202 atoms; the film is strained by +2.3% and +1.6% in the plane and −1.3% along its normal", "values": {"electron_barrier_eV": 1.34, "hole_barrier_eV": 5.2, "work_of_separation_J_per_m2": 0.76, "shortest_distance_across_A": 2.13, "interface_dipole_eV": 2.78}, "standard_errors": {}, "definitions": {"electron_barrier_eV": "The substrate's conduction edge less the Fermi level.", "hole_barrier_eV": "The Fermi level less the substrate's valence edge.", "work_of_separation_J_per_m2": "The energy to part the interface into two relaxed slabs, with the film still strained.", "shortest_distance_across_A": "The shortest distance between an atom of the substrate and one of the film.", "interface_dipole_eV": "How far joining raises the film's levels against the substrate's, from where a common vacuum level puts them."}, "search": ["the learned potential PET-MAD, with D3's dispersion, relaxed 48 placings of 3 pairs of endings, and has a work of separation of 0.90 J/m² for this one", "MgO₂H₂ ends, before relaxing and in one cell of its face, in H, O at 1.0 Å, Mg at 2.0 Å", "Y₃Ge₄ ends, before relaxing and in one cell of its face, in YGe, YGe at 2.2 Å"], "other_endings": ["in the same DFT with Y₃Ge₄ ending in YGe, Ge at 1.5 Å, YGe at 3.0 Å, which ranks 0.31 J/m² behind: electron barrier 2.10 eV, hole barrier 4.45 eV, dipole +3.01 eV and work of separation 0.55 J/m², with a bare work function of 4.08 eV for Y₃Ge₄ and Ge–H nearest across (its joined cell's furthest atom, of H, moved 0.67 Å)", "in the same DFT with Y₃Ge₄ ending in Ge, YGe at 1.5 Å, which ranks 0.49 J/m² behind: electron barrier 4.82 eV, hole barrier 1.73 eV, dipole +0.55 eV and work of separation 0.27 J/m², with a bare work function of 4.34 eV for Y₃Ge₄ and Ge–H nearest across (its joined cell's furthest atom, of Ge, moved 0.70 Å)"], "bonding": "shortest distance across 2.13 Å (Ge–H, the film's atom first); contacts within 1.17 times their covalent radii and 0.7 Å of both atoms' shortest: Y–H 5.9 per nm² at 2.37–2.49 Å, Y–O 5.9 per nm² at 2.48–2.73 Å", "structure": {"cell_A": [[-1.56, 8.105, 0.0], [-7.799, -2.702, 0.0], [0.0, 0.0, 46.08]], "symbols": "H O Mg O H H O Mg O H H O Mg O H H O Mg O H H O Mg O H H O Mg O H H O Mg O H H O Mg O H H O Mg O H H O Mg O H H O Mg O H H O Mg O H H O Mg O H H O Mg O H H O Mg O H H O Mg O H H O Mg O H H O Mg O H H O Mg O H H O Mg O H H O Mg O H H O Mg O H H O Mg O H H O Mg O H H O Mg O H H O Mg O H H O Mg O H H O Mg O H H O Mg O H H O Mg O H H O Mg O H H O Mg O H Ge Y Ge Y Ge Ge Y Ge Y Ge Y Ge Ge Y Ge Y Ge Y Ge Ge Y Ge Y Ge Y Ge Ge Y Ge Y Ge Y Ge Ge Y Ge Y Ge Y Ge Ge Y", "substrate_atoms": 160, "positions_from_the_learned_potential_A": [[-4.67, 0.89, 7.11], [-4.67, 0.9, 8.07], [-6.23, -0.0, 9.09], [-6.23, 1.8, 10.14], [-6.24, 1.8, 11.1], [-4.68, 0.9, 11.72], [-4.68, 0.9, 12.68], [-6.24, 0.0, 13.72], [-6.24, 1.8, 14.76], [-6.24, 1.8, 15.72], [-4.68, 0.9, 16.29], [-4.68, 0.9, 17.26], [-6.24, 0.0, 18.29], [-6.24, 1.8, 19.33], [-6.27, 1.83, 20.29], [-4.73, 0.91, 20.98], [-4.67, 0.92, 21.94], [-6.22, 0.01, 22.92], [-6.24, 1.98, 24.15], [-6.01, 1.35, 24.88], [-6.23, 3.59, 7.11], [-6.23, 3.6, 8.07], [-7.79, 2.7, 9.09], [-7.79, 4.5, 10.14], [-7.8, 4.5, 11.1], [-6.24, 3.6, 11.72], [-6.24, 3.6, 12.68], [-7.8, 2.7, 13.72], [-7.8, 4.5, 14.76], [-7.8, 4.5, 15.72], [-6.24, 3.6, 16.29], [-6.24, 3.6, 17.26], [-7.8, 2.7, 18.29], [-7.8, 4.5, 19.33], [-7.8, 4.5, 20.29], [-6.21, 3.59, 20.96], [-6.22, 3.59, 21.92], [-7.81, 2.7, 22.93], [-7.91, 4.58, 23.74], [-8.06, 4.66, 24.69], [-1.55, 0.89, 7.11], [-1.55, 0.9, 8.07], [-3.12, -0.0, 9.09], [-3.11, 1.8, 10.14], [-3.12, 1.8, 11.1], [-1.56, 0.9, 11.72], [-1.56, 0.9, 12.68], [-3.12, 0.0, 13.72], [-3.12, 1.8, 14.76], [-3.12, 1.8, 15.72], [-1.56, 0.9, 16.29], [-1.56, 0.9, 17.26], [-3.12, 0.0, 18.29], [-3.12, 1.8, 19.33], [-3.23, 1.87, 20.28], [-1.74, 1.01, 21.02], [-1.57, 0.92, 21.96], [-3.13, 0.02, 23.04], [-3.12, 1.81, 24.02], [-3.22, 1.87, 24.98], [-3.11, 3.59, 7.11], [-3.11, 3.6, 8.07], [-4.68, 2.7, 9.09], [-4.67, 4.5, 10.14], [-4.68, 4.5, 11.1], [-3.12, 3.6, 11.72], [-3.12, 3.6, 12.68], [-4.68, 2.7, 13.72], [-4.68, 4.5, 14.76], [-4.68, 4.5, 15.72], [-3.12, 3.6, 16.29], [-3.12, 3.6, 17.26], [-4.68, 2.7, 18.29], [-4.68, 4.5, 19.33], [-4.71, 4.54, 20.29], [-3.15, 3.65, 20.97], [-3.12, 3.59, 21.93], [-4.67, 2.71, 22.96], [-4.78, 4.46, 24.09], [-4.19, 4.52, 24.87], [-4.67, 6.29, 7.11], [-4.67, 6.3, 8.07], [-6.23, 5.4, 9.09], [-4.67, -0.91, 10.14], [-4.68, -0.9, 11.1], [-4.68, 6.3, 11.72], [-4.68, 6.3, 12.68], [-6.24, 5.4, 13.72], [-4.68, -0.9, 14.76], [-4.68, -0.9, 15.72], [-4.68, 6.3, 16.29], [-4.68, 6.3, 17.26], [-6.24, 5.4, 18.29], [-4.68, -0.9, 19.33], [-4.55, -0.88, 20.28], [-4.56, 6.36, 21.01], [-4.65, 6.34, 21.97], [-6.23, 5.42, 22.91], [-4.72, -0.93, 23.94], [-4.92, -0.93, 24.89], [-6.23, -1.81, 7.11], [-6.23, -1.81, 8.07], [-9.35, 5.4, 9.09], [-7.79, -0.91, 10.14], [-7.8, -0.9, 11.1], [-6.24, -1.8, 11.72], [-6.24, -1.8, 12.68], [0.0, 0.0, 13.72], [-7.8, -0.9, 14.76], [-7.8, -0.9, 15.72], [-6.24, -1.8, 16.29], [-6.24, -1.8, 17.26], [0.0, 0.0, 18.29], [-7.8, -0.9, 19.33], [-7.82, -0.96, 20.29], [-6.11, -1.62, 20.81], [-6.21, -1.72, 21.77], [-9.29, 5.37, 22.51], [-7.74, -0.77, 24.22], [-7.45, -1.6, 24.64], [-7.79, 0.89, 7.11], [-7.79, 0.9, 8.07], [-1.56, 2.7, 9.09], [-1.55, 4.5, 10.14], [-1.56, 4.5, 11.1], [-7.8, 0.9, 11.72], [-7.8, 0.9, 12.68], [-1.56, 2.7, 13.72], [-1.56, 4.5, 14.76], [-1.56, 4.5, 15.72], [-7.8, 0.9, 16.29], [-7.8, 0.9, 17.26], [-1.56, 2.7, 18.29], [-1.56, 4.5, 19.33], [-1.53, 4.37, 20.28], [-7.76, 0.81, 21.03], [-7.79, 0.88, 21.99], [-1.58, 2.71, 23.04], [-1.55, 4.55, 23.95], [-1.66, 4.72, 24.9], [-1.55, 6.29, 7.11], [-1.55, 6.3, 8.07], [-3.12, 5.4, 9.09], [-3.11, 7.2, 10.14], [-3.12, 7.2, 11.1], [-1.56, 6.3, 11.72], [-1.56, 6.3, 12.68], [-3.12, 5.4, 13.72], [-3.12, 7.2, 14.76], [-3.12, 7.2, 15.72], [-1.56, 6.3, 16.29], [-1.56, 6.3, 17.26], [-3.12, 5.4, 18.29], [-3.12, 7.2, 19.33], [-3.06, 7.25, 20.29], [-1.65, 6.09, 20.82], [-1.61, 6.24, 21.77], [-3.12, 5.38, 22.94], [-3.21, 7.11, 24.22], [-2.37, 7.32, 24.67], [-5.89, 5.77, 38.97], [-9.02, 5.18, 37.86], [-2.73, -0.86, 37.64], [-2.35, 1.33, 35.64], [-2.79, 6.38, 35.76], [-2.71, -0.87, 33.72], [-9.06, 5.21, 33.57], [-6.46, 6.09, 32.19], [-3.86, 6.99, 30.81], [-8.66, 4.96, 30.67], [-1.23, 5.49, 28.69], [-0.78, 0.41, 28.64], [-8.67, 4.98, 26.76], [-3.79, 6.93, 26.55], [-2.25, 1.27, 38.97], [-5.38, 0.67, 37.86], [-0.65, 2.74, 37.64], [-8.07, 2.23, 35.64], [-6.95, -0.82, 35.76], [-0.63, 2.73, 33.72], [-5.42, 0.7, 33.57], [-2.82, 1.59, 32.19], [-8.01, -0.21, 30.81], [-5.02, 0.45, 30.67], [-5.4, -1.73, 28.7], [-6.48, 1.34, 28.63], [-5.01, 0.46, 26.79], [-7.93, -0.24, 26.55], [-7.97, 2.17, 38.97], [-3.3, 4.28, 37.86], [-6.37, 3.65, 37.64], [-5.99, 5.83, 35.64], [-4.87, 2.78, 35.76], [-6.35, 3.63, 33.72], [-3.34, 4.31, 33.57], [-8.54, 2.49, 32.19], [-5.94, 3.39, 30.82], [-2.93, 4.07, 30.67], [-3.33, 1.89, 28.71], [-4.43, 4.89, 28.63], [-2.94, 4.05, 26.78], [-5.82, 3.31, 26.36]], "relaxed_positions_A": [[-4.67, 0.89, 7.11], [-4.67, 0.9, 8.07], [-6.23, -0.0, 9.09], [-6.23, 1.8, 10.14], [-6.24, 1.8, 11.1], [-4.68, 0.9, 11.72], [-4.68, 0.9, 12.68], [-6.24, 0.0, 13.72], [-6.24, 1.8, 14.76], [-6.24, 1.8, 15.72], [-4.68, 0.9, 16.29], [-4.68, 0.9, 17.26], [-6.24, 0.0, 18.29], [-6.24, 1.8, 19.33], [-6.26, 1.82, 20.29], [-4.71, 0.89, 20.94], [-4.66, 0.9, 21.9], [-6.2, 0.0, 22.93], [-6.22, 1.92, 24.08], [-6.0, 1.34, 24.87], [-6.23, 3.59, 7.11], [-6.23, 3.6, 8.07], [-7.79, 2.7, 9.09], [-7.79, 4.5, 10.14], [-7.8, 4.5, 11.1], [-6.24, 3.6, 11.72], [-6.24, 3.6, 12.68], [-7.8, 2.7, 13.72], [-7.8, 4.5, 14.76], [-7.8, 4.5, 15.72], [-6.24, 3.6, 16.29], [-6.24, 3.6, 17.26], [-7.8, 2.7, 18.29], [-7.8, 4.5, 19.33], [-7.82, 4.52, 20.29], [-6.23, 3.6, 20.94], [-6.22, 3.59, 21.9], [-7.79, 2.69, 22.94], [-7.83, 4.53, 23.81], [-8.04, 4.65, 24.76], [-1.55, 0.89, 7.11], [-1.55, 0.9, 8.07], [-3.12, -0.0, 9.09], [-3.11, 1.8, 10.14], [-3.12, 1.8, 11.1], [-1.56, 0.9, 11.72], [-1.56, 0.9, 12.68], [-3.12, 0.0, 13.72], [-3.12, 1.8, 14.76], [-3.12, 1.8, 15.72], [-1.56, 0.9, 16.29], [-1.56, 0.9, 17.26], [-3.12, 0.0, 18.29], [-3.12, 1.8, 19.33], [-3.21, 1.85, 20.29], [-1.68, 0.98, 20.98], [-1.56, 0.9, 21.94], [-3.11, 0.01, 23.01], [-3.11, 1.8, 23.99], [-3.25, 1.88, 24.94], [-3.11, 3.59, 7.11], [-3.11, 3.6, 8.07], [-4.68, 2.7, 9.09], [-4.67, 4.5, 10.14], [-4.68, 4.5, 11.1], [-3.12, 3.6, 11.72], [-3.12, 3.6, 12.68], [-4.68, 2.7, 13.72], [-4.68, 4.5, 14.76], [-4.68, 4.5, 15.72], [-3.12, 3.6, 16.29], [-3.12, 3.6, 17.26], [-4.68, 2.7, 18.29], [-4.68, 4.5, 19.33], [-4.71, 4.52, 20.29], [-3.12, 3.64, 20.93], [-3.1, 3.59, 21.89], [-4.65, 2.69, 22.94], [-4.75, 4.45, 24.05], [-4.17, 4.51, 24.87], [-4.67, 6.29, 7.11], [-4.67, 6.3, 8.07], [-6.23, 5.4, 9.09], [-4.67, -0.91, 10.14], [-4.68, -0.9, 11.1], [-4.68, 6.3, 11.72], [-4.68, 6.3, 12.68], [-6.24, 5.4, 13.72], [-4.68, -0.9, 14.76], [-4.68, -0.9, 15.72], [-4.68, 6.3, 16.29], [-4.68, 6.3, 17.26], [-6.24, 5.4, 18.29], [-4.68, -0.9, 19.33], [-4.59, -0.9, 20.29], [-4.56, 6.34, 20.99], [-4.64, 6.32, 21.94], [-6.22, 5.41, 22.93], [-4.67, -0.93, 23.94], [-4.91, -0.88, 24.88], [-6.23, -1.81, 7.11], [-6.23, -1.81, 8.07], [-9.35, 5.4, 9.09], [-7.79, -0.91, 10.14], [-7.8, -0.9, 11.1], [-6.24, -1.8, 11.72], [-6.24, -1.8, 12.68], [0.0, 0.0, 13.72], [-7.8, -0.9, 14.76], [-7.8, -0.9, 15.72], [-6.24, -1.8, 16.29], [-6.24, -1.8, 17.26], [0.0, 0.0, 18.29], [-7.8, -0.9, 19.33], [-7.81, -0.97, 20.29], [-6.15, -1.68, 20.85], [-6.22, -1.76, 21.81], [-9.32, 5.38, 22.7], [-7.74, -0.85, 24.14], [-7.47, -1.61, 24.72], [-7.79, 0.89, 7.11], [-7.79, 0.9, 8.07], [-1.56, 2.7, 9.09], [-1.55, 4.5, 10.14], [-1.56, 4.5, 11.1], [-7.8, 0.9, 11.72], [-7.8, 0.9, 12.68], [-1.56, 2.7, 13.72], [-1.56, 4.5, 14.76], [-1.56, 4.5, 15.72], [-7.8, 0.9, 16.29], [-7.8, 0.9, 17.26], [-1.56, 2.7, 18.29], [-1.56, 4.5, 19.33], [-1.52, 4.42, 20.29], [-7.76, 0.8, 21.0], [-7.79, 0.87, 21.95], [-1.56, 2.7, 23.01], [-1.52, 4.51, 23.95], [-1.69, 4.69, 24.89], [-1.55, 6.29, 7.11], [-1.55, 6.3, 8.07], [-3.12, 5.4, 9.09], [-3.11, 7.2, 10.14], [-3.12, 7.2, 11.1], [-1.56, 6.3, 11.72], [-1.56, 6.3, 12.68], [-3.12, 5.4, 13.72], [-3.12, 7.2, 14.76], [-3.12, 7.2, 15.72], [-1.56, 6.3, 16.29], [-1.56, 6.3, 17.26], [-3.12, 5.4, 18.29], [-3.12, 7.2, 19.33], [-3.06, 7.25, 20.29], [-1.61, 6.17, 20.86], [-1.58, 6.27, 21.81], [-3.1, 5.38, 22.94], [-3.14, 7.13, 24.14], [-2.35, 7.3, 24.73], [-5.95, 5.81, 38.95], [-9.09, 5.21, 37.84], [-2.79, -0.82, 37.63], [-2.42, 1.36, 35.62], [-2.85, 6.42, 35.74], [-2.78, -0.84, 33.71], [-9.12, 5.24, 33.56], [-6.52, 6.13, 32.18], [-3.88, 7.0, 30.82], [-8.67, 4.97, 30.67], [-1.26, 5.51, 28.69], [-0.81, 0.43, 28.61], [-8.74, 5.01, 26.74], [-3.87, 6.97, 26.51], [-2.31, 1.3, 38.95], [-5.45, 0.71, 37.84], [-0.71, 2.78, 37.63], [-8.14, 2.27, 35.62], [-7.01, -0.78, 35.74], [-0.7, 2.77, 33.71], [-5.48, 0.74, 33.56], [-2.89, 1.63, 32.18], [-8.04, -0.19, 30.82], [-5.03, 0.46, 30.67], [-5.43, -1.71, 28.69], [-6.5, 1.35, 28.6], [-5.05, 0.5, 26.76], [-8.01, -0.18, 26.52], [-8.03, 2.2, 38.95], [-3.37, 4.31, 37.84], [-6.43, 3.68, 37.63], [-6.06, 5.87, 35.62], [-4.93, 2.82, 35.74], [-6.42, 3.67, 33.71], [-3.4, 4.34, 33.56], [-8.6, 2.53, 32.18], [-5.95, 3.4, 30.83], [-2.95, 4.08, 30.67], [-3.35, 1.9, 28.71], [-4.44, 4.9, 28.59], [-2.98, 4.08, 26.75], [-5.86, 3.34, 26.29]], "largest_force_eV_per_A": 0.041}, "notes_on_the_results": {"warnings": ["The slab of MgO₂H₂ carries a field, by which its levels are put 0.33 eV lower at the interface than in its middle. The values are less sure for that."]}, "run_times": ["structure search with the learned potential PET-MAD and D3 (202 atoms): 716 s on 16 vCPUs (AMD EPYC).", "r²SCAN+rVV10 potentials and edges of a bulk crystal in our DFT code (5 atoms): 3 s on 16 vCPUs (AMD EPYC).", "HSE06 band edges of a bulk crystal in our DFT code (5 atoms): 7 s on 16 vCPUs (AMD EPYC).", "r²SCAN+rVV10 relaxation of a slab in our DFT code (202 atoms): 1,037 s on 16 vCPUs (Intel Xeon).", "r²SCAN+rVV10 single point of a slab in our DFT code, 7 runs (42 to 202 atoms): 21 to 237 s each on 16 vCPUs (AMD EPYC, Intel Xeon).", "r²SCAN+rVV10 relaxation of a slab in our DFT code, 6 runs (42 to 202 atoms): 33 to 505 s each on 16 vCPUs (AMD EPYC, Intel Xeon)."]}